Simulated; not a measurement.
{"film": "amorphous In–Ga oxide (In:Ga = 1:2)", "defect": "an oxygen vacancy", "series": "Oxygen vacancies in amorphous In–Ga oxide (In:Ga = 1:2), from site to site", "method": "Plane-wave PAW DFT in our DFT code, at the one k-point (¼, ¼, ¼) and at the film's own fixed lattice. r²SCAN found the structures, with the middle of a smooth cutoff at 330 eV in the searches and then at 540 eV. HSE06, DD-PBE0 and HISS are single points at those structures, at 510 eV. DD-PBE0 has 1/ε∞ = 0.284 of exact exchange, by the film's calculated ε∞, and HISS is a double range-separated hybrid. An even number of electrons was relaxed without spin, and then tested for a lower magnetic state in r²SCAN, but in the hybrids only at saddles with a narrow gap. \"HSE06, relaxed\" is no single point, but has each structure converged again in HSE06. At each charge DFT relaxed starting structures about the site, and for a full shell that stayed there a learned potential proposed more. The lowest form at the site was taken, which needn't be the lowest in the cell. Where hops were searched, it then settled, step by step, into any lower minimum that it reaches with its electrons kept, either over less than 0.2 eV or, if that minimum is no hop away, by a way no higher than its lowest hop. Values are for the settled form unless they say otherwise. A vacancy lies at that O site of the perfect film which is left over when all O are matched to those by the least movement, so it can move while trapped electrons stay on some of the same metals. An ionised one often settles at another site, and its main level then includes that move. Annealing, which wasn't done, would let an ionised one find lower sites and the glass close up further about it, and so raise its levels. A hop moves an O or H by over 1.5 Å to another site, or changes what an H is bonded to. It keeps any trapped electrons at every minimum and saddle on its way, and in r²SCAN has a barrier back of at least 0.15 eV. Its barrier is r²SCAN's highest saddle over the start, with no zero-point energy or correction for images. Where it has several, those within 0.1 eV of that one were tested too, and some lower ones, as where its prefactor is large. Its rate adds the waiting time over any of them that lengthens the wait by a quarter or more in some method. An untested one may still be the slowest. A rate is along that one way, and counts no time in any minimum but the start. A hop's end may fall further. A single hop may be undone, so these aren't the activation energies of diffusion. Climbing-image nudged elastic bands (NEBs) ran towards the likeliest neighbouring minima. A saddle was sought at each hump, and any that converged was relaxed down both sides, until saddles, or NEBs with no hump, joined the two ends, or a few rounds had run. The lowest hops found are given, with each sort of end in turn. Rates are from harmonic transition-state theory with quantum modes and no thermal expansion, times Skodje and Truhlar's tunnelling factor for a parabolic barrier. A prefactor is one saddle's rate divided by exp(−barrier/kT), so it includes the zero-point energy, which the barrier leaves out. Every method's rate has r²SCAN's prefactor, in which any other mode within 15 cm⁻¹ of zero counts as 15. The modes are the whole cell's, at the lower cutoff. Structures and charges are r²SCAN's. In, Ga and Zn count as bonded to O within 2.65, 2.35 and 2.5 Å, and to H within 2.45, 2.2 and 2.25. A bond to O is broken or made if it passes that by 0.15 Å on both sides. Coordinates are in Å from the O, the vacant site, the H or the middle of two H.", "film's_making": "The film is modelled by 8 cubic, periodic and stoichiometric cells of 180 atoms, with no surface and no hydrogen of their own. A learned potential cooled each from a melt, at 10 K/ps from 1,900 to 700 K, at no pressure. r²SCAN relaxed the cells to zero pressure, though a cube keeps a shear stress of about 1 GPa, and aged them: it put a vacancy (neutral, and +2) or a proton at each O, or a hydride beside each metal atom, relaxed, undid that and relaxed again, and kept any form that was over 0.04 eV lower with no O–O or metal–metal bond. A wider search can still find lower ones. A sputtered or ALD film isn't made so, and its structure may differ.", "known_errors": "At 34 sites r²SCAN's search was repeated with twice the effort and another seed. Of their 50 lowest barriers, 37 stayed within 0.05 eV. The rest moved by a median of 24%, and three several-fold, mostly as the defect began in another form. At the full cutoff and with opposite finite differences, 12 hops' r²SCAN prefactors moved by 0.08 of a decade (root mean square; 20%), but the harmonic approximation itself wasn't tested. Converged again in cells eight times as large, in r²SCAN at the lower cutoff, 61 barriers moved by 0.10 eV (root mean square; 12% of their mean), and most where the defect rearranges the film widely. Nine more had saddles whose filled level lay over r²SCAN's conduction edge or within 0.3 eV of it, and at least four of those ionised. Even with their electrons kept at the defect, the nine fell by 25% on average (17% in HSE06 at those structures), and two by over 75%. At the same structures, 31 r²SCAN barriers differed in VASP by 0.05 eV (root mean square; 6%). Against the RPA at the same structures, 36 barriers of defects with H were on average 12% lower in r²SCAN, and 7 to 8% in HSE06 and DD-PBE0, while HISS's scattered by 12%. For 24 of bare vacancies, the root mean square difference was 5% in HSE06 and DD-PBE0, 10% in r²SCAN and 14% in HISS. ", "lab_check": "We found no measured barrier or rate that is known to be this defect's, so these values are unchecked. Models of films' anneals and transistors' drift that were built on like calculations have missed their tests against measurements.", "cell": {"atoms": "In24 Ga48 O108", "side_Å": 13.18, "film's_density_g/cm³": 5.82}, "site": "cell 8, site 95 (In2Ga), an O that was chosen at random, apart from its cell's others", "charges": [{"charge": "+2", "start": {"vacant_O_site_in_the_perfect_film,_which_isn't_the_chosen_one": {"its_metals_(and_how_many_O_each_has)": "Ga at 1.88 Å (4 O), Ga at 1.92 Å (4 O), Ga at 2.12 Å (5 O), In at 2.53 Å (6 O)", "Bader_charge_e": -1.33, "electron's_potential_energy_over_the_mean_at_O_eV": -0.65}}, "search": "20 relaxations at neighbouring places, 35 NEBs and 45 saddles", "hops": [{"hop": "the vacancy moves", "saddles_on_the_way": 4, "at_the_highest": "a rearrangement on the way", "film's_change": {"furthest_move": "O by 2.78 Å", "move_over_0.5_Å": "4 O, 3 In and 3 Ga", "bonds_broken": "5 In–O and 4 Ga–O", "bonds_made": "4 In–O and 4 Ga–O"}, "saddle": {"its_unstable_mode_moves_most": "In", "moving_O's_metals": "Ga at 1.84 Å (5 O), In at 2.18 Å (5 O), Ga at 2.33 Å (5 O)", "atoms_within_3.5_Å_of_the_moving_O_xyz": "O 0.00 0.00 0.00; Ga -0.68 0.37 -1.67; In 1.36 -1.71 0.15; Ga 1.19 1.24 1.56; O 2.30 -0.21 1.27; O -0.90 2.44 -1.21; O -0.85 -1.51 -2.40; O 2.01 -1.39 -1.85; O 0.04 2.65 1.57; O 0.64 0.93 -2.89; O -1.42 -0.58 2.72; In -2.80 -0.97 1.19; O 0.38 -2.77 1.61; O -2.75 1.33 1.50", "imaginary_wavenumber_cm⁻¹": 73}, "end": {"metals_about_the_emptied_site": "InGa2"}, "end_over_the_start_eV": {"r²SCAN": 0.0, "HSE06": -0.08, "DD-PBE0": -0.11, "HISS": -0.2, "HSE06, relaxed": -0.1}, "barrier_eV": {"r²SCAN": 0.59, "HSE06": 0.55, "DD-PBE0": 0.55, "HISS": 0.55, "HSE06, relaxed": 0.54}, "barrier's_range_across_methods": {"eV": 0.05, "percent_of_their_mean": 10}, "zero-point_change_eV": 0.03, "other_saddles_that_slow_it": [{"over_r²SCAN's_highest_eV": {"r²SCAN": -0.07, "HSE06": -0.11, "DD-PBE0": -0.12, "HISS": -0.17}, "imaginary_wavenumber_cm⁻¹": 77, "zero-point_change_eV": 0.03, "prefactor_THz": {"100 °C": 2.3, "250 °C": 2.8, "400 °C": 3.1}}], "rates": {"100 °C": {"prefactor_THz": 5.1, "log10_of_the_rate_per_second": {"r²SCAN": 4.6, "HSE06": 5.2, "DD-PBE0": 5.3, "HISS": 5.2, "HSE06, relaxed": 5.4}, "range_in_decades": 0.8}, "250 °C": {"prefactor_THz": 6.4, "log10_of_the_rate_per_second": {"r²SCAN": 6.9, "HSE06": 7.4, "DD-PBE0": 7.5, "HISS": 7.5, "HSE06, relaxed": 7.5}, "range_in_decades": 0.6}, "400 °C": {"prefactor_THz": 7.1, "log10_of_the_rate_per_second": {"r²SCAN": 8.2, "HSE06": 8.6, "DD-PBE0": 8.6, "HISS": 8.7, "HSE06, relaxed": 8.7}, "range_in_decades": 0.5}}, "notes": ["Its rates count the other saddle given too, while the barrier and the prefactor beside them are those of r²SCAN's highest alone. A height over it is from single points at both saddles, as the search left them, with spin tested only at a narrow gap. Relaxed HSE06 takes HSE06's."]}, {"hop": "the vacancy moves", "saddles_on_the_way": 1, "film's_change": {"furthest_move": "O by 1.76 Å", "move_over_0.5_Å": "3 O, 1 In and 2 Ga", "bonds_broken": "3 In–O and 2 Ga–O", "bonds_made": "1 In–O and 4 Ga–O"}, "saddle": {"its_unstable_mode_moves_most": "O", "moving_O's_metals": "Ga at 1.82 Å (4 O), In at 2.06 Å (6 O)", "atoms_within_3.5_Å_of_the_moving_O_xyz": "O 0.00 0.00 0.00; Ga 0.90 -1.43 0.66; In -0.36 0.91 -1.81; Ga -2.22 0.85 0.79; Ga 1.75 1.83 0.50; O 0.47 2.56 -0.76; O 2.08 0.59 1.80; O -1.29 1.14 2.25; O 0.33 -1.51 2.41; O -2.38 1.40 -0.91; O 0.35 -2.91 -0.39; In 0.45 0.48 3.14; O -1.27 -0.51 -3.05", "imaginary_wavenumber_cm⁻¹": 162}, "end": {"metals_about_the_emptied_site": "InGa2"}, "end_over_the_start_eV": {"r²SCAN": 0.23, "HSE06": 0.18, "DD-PBE0": 0.18, "HISS": 0.18, "HSE06, relaxed": 0.17}, "barrier_eV": {"r²SCAN": 0.85, "HSE06": 0.8, "DD-PBE0": 0.8, "HISS": 0.8, "HSE06, relaxed": 0.79}, "barrier's_range_across_methods": {"eV": 0.06, "percent_of_their_mean": 8}, "zero-point_change_eV": -0.01, "rates": {"100 °C": {"prefactor_THz": 54.0, "log10_of_the_rate_per_second": {"r²SCAN": 2.2, "HSE06": 2.9, "DD-PBE0": 2.9, "HISS": 2.9, "HSE06, relaxed": 3.0}, "range_in_decades": 0.8}, "250 °C": {"prefactor_THz": 57.0, "log10_of_the_rate_per_second": {"r²SCAN": 5.5, "HSE06": 6.0, "DD-PBE0": 6.0, "HISS": 6.0, "HSE06, relaxed": 6.1}, "range_in_decades": 0.6}, "400 °C": {"prefactor_THz": 59.0, "log10_of_the_rate_per_second": {"r²SCAN": 7.4, "HSE06": 7.8, "DD-PBE0": 7.8, "HISS": 7.8, "HSE06, relaxed": 7.8}, "range_in_decades": 0.5}}}, {"hop": "the vacancy moves", "saddles_on_the_way": 2, "at_the_highest": "a rearrangement on the way", "film's_change": {"furthest_move": "In by 1.82 Å", "move_over_0.5_Å": "4 In, 2 Ga and 8 O", "bonds_broken": "7 In–O and 3 Ga–O", "bonds_made": "5 In–O and 3 Ga–O"}, "saddle": {"its_unstable_mode_moves_most": "In", "moving_O's_metals": "Ga at 1.86 Å (4 O), Ga at 1.89 Å (4 O), In at 2.30 Å (6 O)", "atoms_within_3.5_Å_of_the_moving_O_xyz": "O 0.00 0.00 0.00; Ga 1.17 -1.44 0.18; Ga -0.59 0.88 1.57; In -2.11 -0.07 -0.92; O -2.14 1.39 0.61; O -0.57 0.05 -2.62; O 2.41 -0.79 1.34; O -0.24 -0.31 2.88; In 0.23 1.96 -2.30; O 1.67 -2.20 -1.40; O -2.70 -1.38 0.72; O 0.36 -2.86 1.19; Ga -1.50 -2.51 1.57; O -0.49 2.76 2.01", "imaginary_wavenumber_cm⁻¹": 50}, "end": {"metals_about_the_emptied_site": "In2Ga2"}, "end_over_the_start_eV": {"r²SCAN": -0.13, "HSE06": -0.32, "DD-PBE0": -0.37, "HISS": -0.55, "HSE06, relaxed": -0.32}, "barrier_eV": {"r²SCAN": 0.87, "HSE06": 0.78, "DD-PBE0": 0.78, "HISS": 0.74, "HSE06, relaxed": 0.77}, "barrier's_range_across_methods": {"eV": 0.13, "percent_of_their_mean": 17}, "zero-point_change_eV": 0.01, "other_saddles_that_slow_it": [{"over_r²SCAN's_highest_eV": {"r²SCAN": -0.07, "HSE06": -0.01, "DD-PBE0": -0.01, "HISS": 0.04}, "imaginary_wavenumber_cm⁻¹": 88, "zero-point_change_eV": 0.0, "prefactor_THz": {"100 °C": 67.0, "250 °C": 77.0, "400 °C": 82.0}}], "rates": {"100 °C": {"prefactor_THz": 37.0, "log10_of_the_rate_per_second": {"r²SCAN": 1.7, "HSE06": 2.9, "DD-PBE0": 2.9, "HISS": 3.1, "HSE06, relaxed": 3.1}, "range_in_decades": 1.4}, "250 °C": {"prefactor_THz": 44.0, "log10_of_the_rate_per_second": {"r²SCAN": 5.2, "HSE06": 5.9, "DD-PBE0": 6.0, "HISS": 6.2, "HSE06, relaxed": 6.1}, "range_in_decades": 1.0}, "400 °C": {"prefactor_THz": 48.0, "log10_of_the_rate_per_second": {"r²SCAN": 7.1, "HSE06": 7.7, "DD-PBE0": 7.7, "HISS": 7.8, "HSE06, relaxed": 7.8}, "range_in_decades": 0.8}}, "notes": ["Its rates count the other saddle given too, while the barrier and the prefactor beside them are those of r²SCAN's highest alone. A height over it is from single points at both saddles, as the search left them, with spin tested only at a narrow gap. Relaxed HSE06 takes HSE06's."]}]}, {"charge": "0", "start": {"vacant_O_site_in_the_perfect_film": {"its_metals_(and_how_many_O_each_has)": "Ga at 1.82 Å (5 O), In at 2.10 Å (5 O), In at 2.21 Å (5 O)", "Bader_charge_e": -1.3, "electron's_potential_energy_over_the_mean_at_O_eV": 0.07}, "trapped_electrons": {"of_the_highest_filled_level": "Ga with 3 O has 21% (and gains 0.69 e), In with 4 O has 17% (and gains 0.53 e)", "closest_of_those_metals": "Ga–In at 2.64 Å, against 3.29 in the perfect film"}}, "search": "14 relaxations at neighbouring places, 20 NEBs and 21 saddles", "ionising": "It can give electrons to the conduction band. In r²SCAN the lowest such way found has its top 0.77 eV over the start. That is only an upper bound, and has no rate, since the band lies well over its true edge at this k-point. That way is lower than any hop that was found at this charge, so in r²SCAN it would probably ionise first.", "hops": [{"hop": "the vacancy moves", "saddles_on_the_way": 2, "film's_change": {"furthest_move": "O by 3.03 Å", "move_over_0.5_Å": "3 O, 2 In and 1 Ga", "bonds_broken": "1 In–O and 3 Ga–O", "bonds_made": "2 In–O and 3 Ga–O"}, "saddle": {"its_unstable_mode_moves_most": "O", "moving_O's_metals": "Ga at 2.00 Å (4 O), In at 2.16 Å (4 O), Ga at 2.19 Å (5 O), In at 2.30 Å (5 O)", "atoms_within_3.5_Å_of_the_moving_O_xyz": "O 0.00 0.00 0.00; Ga 1.02 1.59 0.67; In 1.38 -1.66 0.04; Ga -0.90 0.38 -1.96; In -2.20 -0.53 0.40; O 1.74 1.95 -0.95; O 0.14 -2.61 1.44; O -0.27 2.61 1.47; O 1.86 -1.31 -2.01; O -1.13 2.50 -1.39; O -0.93 -1.51 -2.70; O -2.04 -0.70 2.49; O 0.40 0.98 -3.13", "imaginary_wavenumber_cm⁻¹": 236}, "end": {"trapped_electrons": {"of_the_highest_filled_level": "In with 4 O has 24% (and gains 0.66 e), Ga with 3 O has 20% (and gains 0.53 e)", "closest_of_those_metals": "In–Ga at 2.72 Å, against 3.40 in the perfect film"}, "metals_about_the_emptied_site": "InGa2"}, "end_over_the_start_eV": {"r²SCAN": 0.36, "HSE06": 0.52, "DD-PBE0": 0.57, "HISS": 0.7, "HSE06, relaxed": 0.51}, "barrier_eV": {"r²SCAN": 1.57, "HSE06": 1.95, "DD-PBE0": 2.14, "HISS": 2.59, "HSE06, relaxed": 1.94}, "barrier's_range_across_methods": {"eV": 1.02, "percent_of_their_mean": 50}, "zero-point_change_eV": -0.11, "rates": {"100 °C": {"prefactor_THz": 410.0, "log10_of_the_rate_per_second": {"HSE06": -11.7, "DD-PBE0": -14.3, "HISS": -20.3, "HSE06, relaxed": -11.6}, "range_in_decades": 8.8}, "250 °C": {"prefactor_THz": 260.0, "log10_of_the_rate_per_second": {"HSE06": -4.3, "DD-PBE0": -6.2, "HISS": -10.5, "HSE06, relaxed": -4.3}, "range_in_decades": 6.3}, "400 °C": {"prefactor_THz": 210.0, "log10_of_the_rate_per_second": {"HSE06": -0.2, "DD-PBE0": -1.7, "HISS": -5.1, "HSE06, relaxed": -0.2}, "range_in_decades": 4.9}}, "notes": ["At the saddle, in r²SCAN, the highest filled level lies over the conduction edge or within 0.3 eV of it, so in a larger cell the band may take its electrons."]}]}], "note_on_the_runs": "A run of rough relaxations has up to four, with the time of all and the steps of the longest.", "run_times": ["rough r²SCAN relaxations of a search, in our DFT code, 11 runs (179 atoms): 114 to 396 s each on 8 vCPUs (AMD EPYC).", "rough r²SCAN bands, with their saddles and descents, in our DFT code, 55 runs (179 atoms): 96 to 1,335 s each on 8 vCPUs (AMD EPYC, Intel Xeon).", "r²SCAN saddle search and single point, in our DFT code, 5 runs (179 atoms): 227 to 756 s each on 8 vCPUs (AMD EPYC, Intel Xeon).", "single points in HSE06, DD-PBE0, HISS, with the search for lower states, in our DFT code, 8 runs (179 atoms): 45 to 206 s each on one H100.", "HSE06 saddle search and single point, in our DFT code, 4 runs (179 atoms): 30 to 34 s each on one H100.", "r²SCAN relaxation and single point, in our DFT code, 4 runs (179 atoms): 181 to 353 s each on 8 vCPUs (AMD EPYC, Intel Xeon).", "HSE06 relaxation and single point, in our DFT code, 4 runs (179 atoms): 24 to 29 s each on one H100.", "the whole cell's rough r²SCAN force constants, by finite differences, in our DFT code, 8 runs (179 atoms): 198 to 261 s each on one H100.", "single points in r²SCAN, HSE06, DD-PBE0, HISS, with the search for lower states, in our DFT code, 4 runs (179 atoms): 41 to 50 s each on one H100."]}